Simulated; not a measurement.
{"series": "Core-level shifts of the host's atoms around a guest on a site of Hf in hafnon, HfSiO₄", "what_changes": "the guest and the charge, and with them at times the shape or the kind of site", "about": "These values are gathered from the members' own records, and the series may have further members that aren't given here. A pair of members is compared in the methods that have both. The methods disagree on it if two put it in opposite orders, each by more than any stated margin, and it's otherwise too close to tell if one is within that margin. Signs are counted likewise. A percentage is null where the mean size is within the margin. Agreement between methods doesn't show that they're right.", "quantities": [{"quantity": "the O 1s shift of any O that is bonded to H, or else of the defect's own O, or else of the one whose bonds it changes most, or if our count of bonds finds none, of the one within 5.5 Å that has the largest initial-state shift, against its own site in the perfect crystal (or, if it's on none, the mean of the sites), in eV", "methods_and_checks": ["Each is a ΔSCF shift in VASP, with a whole core hole, on r²SCAN's structure in a cell of 180 sites, and is positive for a higher binding energy. A small v is a vacancy. This method missed its lab check: r²SCAN's shifts of hosts' atoms were a mean 56% off those measured for the same bonds at surfaces, at interfaces and in films, mostly too large at charged defects and too small at neutral ones, and its shifts of guests were 89% off. That of Si–H in silicon had the wrong sign, and no metal's line was checked."], "members": [{"member": "Bi_Hf(+1)", "note": "The O is on or near a site of its own, 2.1 Å from the nearest part of the defect, and has 1 Si at 1.65 Å, 1 Bi at 2.14 Å and 1 Hf at 2.26 Å.", "r²SCAN": 0.54, "HSE06": 0.62, "PBEsol": 0.49}, {"member": "Bi_Hf(-1)", "note": "The O is on or near a site of its own, 2.3 Å from the nearest part of the defect, and has 1 Si at 1.60 Å, 1 Hf at 2.15 Å and 1 Bi at 2.28 Å.", "r²SCAN": -0.75, "HSE06": -0.76, "PBEsol": -0.72}, {"member": "Cu_Hf(-3)", "note": "The O is on or near a site of its own, 2.2 Å from the nearest part of the defect, and has 1 Si at 1.60 Å, 1 Hf at 2.11 Å and 1 Cu at 2.18 Å.", "r²SCAN": -1.8, "HSE06": -1.85, "PBEsol": -1.72}, {"member": "Ge_Hf(-2)", "note": "The O is on or near a site of its own, 2.2 Å from the nearest part of the defect, and has 1 Si at 1.60 Å and 1 Hf at 2.12 Å.", "r²SCAN": -1.35, "HSE06": -1.37, "PBEsol": -1.29}, {"member": "Ge_Hf(0)", "note": "The O is on or near a site of its own, 1.9 Å from the nearest part of the defect, and has 1 Si at 1.66 Å, 1 Ge at 1.92 Å and 1 Hf at 2.35 Å. Another O shifts the other way, by -0.77 eV in r²SCAN.", "r²SCAN": 0.42, "HSE06": 0.43, "PBEsol": 0.38}, {"member": "La_Hf(-1)", "note": "The O is on or near a site of its own, 2.3 Å from the nearest part of the defect, and has 1 Si at 1.60 Å, 1 Hf at 2.14 Å and 1 La at 2.31 Å.", "r²SCAN": -0.72, "HSE06": -0.72, "PBEsol": -0.69}, {"member": "Sb_Hf(+1)", "note": "The O is on or near a site of its own, 2.0 Å from the nearest part of the defect, and has 1 Si at 1.66 Å, 1 Sb at 2.05 Å and 1 Hf at 2.31 Å.", "r²SCAN": 0.82, "HSE06": 0.84, "PBEsol": 0.77}, {"member": "Sb_Hf(-1)", "note": "The O is on or near a site of its own, 2.2 Å from the nearest part of the defect, and has 1 Si at 1.61 Å, 1 Hf at 2.16 Å and 1 Sb at 2.24 Å.", "r²SCAN": -0.76, "HSE06": -0.77, "PBEsol": -0.72}, {"member": "Sc_Hf(-1)", "note": "The O is on or near a site of its own, 2.1 Å from the nearest part of the defect, and has 1 Si at 1.61 Å, 1 Sc at 2.13 Å and 1 Hf at 2.21 Å.", "r²SCAN": -0.68, "HSE06": -0.68, "PBEsol": -0.66}, {"member": "Sn_Hf(-2)", "note": "The O is on or near a site of its own, 2.3 Å from the nearest part of the defect, and has 1 Si at 1.60 Å, 1 Hf at 2.10 Å and 1 Sn at 2.31 Å.", "r²SCAN": -1.36, "HSE06": -1.37, "PBEsol": -1.29}, {"member": "Sn_Hf(0)", "note": "The O is on or near a site of its own, 2.1 Å from the nearest part of the defect, and has 1 Si at 1.63 Å, 1 Sn at 2.09 Å and 1 Hf at 2.26 Å.", "r²SCAN": 0.14, "HSE06": 0.14, "PBEsol": 0.12}, {"member": "Ti_Hf(0)", "note": "The O is on or near a site of its own, 2.0 Å from the nearest part of the defect, and has 1 Si at 1.63 Å, 1 Ti at 2.04 Å and 1 Hf at 2.29 Å.", "r²SCAN": -0.15, "HSE06": -0.12, "PBEsol": -0.15}, {"member": "V_Hf(+1)", "note": "The O is on or near a site of its own, 2.0 Å from the nearest part of the defect, and has 1 Si at 1.66 Å, 1 V at 1.96 Å and 1 Hf at 2.37 Å.", "r²SCAN": 0.28, "HSE06": 0.36, "PBEsol": 0.27}, {"member": "Y_Hf(-1)", "note": "The O is on or near a site of its own, 2.2 Å from the nearest part of the defect, and has 1 Si at 1.60 Å, 1 Hf at 2.17 Å and 1 Y at 2.22 Å.", "r²SCAN": -0.66, "HSE06": -0.67, "PBEsol": -0.64}, {"member": "Zn_Hf(-2)", "note": "The O is on or near a site of its own, 2.1 Å from the nearest part of the defect, and has 1 Si at 1.61 Å, 1 Zn at 2.11 Å and 1 Hf at 2.17 Å.", "r²SCAN": -1.2, "HSE06": -1.22, "PBEsol": -1.15}], "agreement": {"margin": 0.1, "all methods": {"on_each_member's_sign": {"agree": 15, "disagree": 0}, "on_each_pair's_order": {"agree": 93, "disagree": 0, "too_close_to_tell": 12}}, "HSE06 against r²SCAN": {"on_each_member's_sign": {"agree": 15, "disagree": 0}, "on_each_pair's_order": {"agree": 93, "disagree": 0, "too_close_to_tell": 12}, "mean_difference": 0.006, "mean_absolute_difference_as_percent_of_the_mean_size": 3.0, "mean_absolute_difference_in_changes_between_members_as_percent_of_their_mean_size": 4.1}, "PBEsol against r²SCAN": {"on_each_member's_sign": {"agree": 15, "disagree": 0}, "on_each_pair's_order": {"agree": 94, "disagree": 0, "too_close_to_tell": 11}, "mean_difference": 0.0153, "mean_absolute_difference_as_percent_of_the_mean_size": 4.9, "mean_absolute_difference_in_changes_between_members_as_percent_of_their_mean_size": 5.4}}}, {"quantity": "the Si 2p shift of the defect's own Si, or else of the one whose bonds it changes most, or if our count of bonds finds none, of the one within 5.5 Å that has the largest initial-state shift, against its own site in the perfect crystal (or, if it's on none, the mean of the sites), in eV", "methods_and_checks": ["Each is a ΔSCF shift in VASP, with a whole core hole, on r²SCAN's structure in a cell of 180 sites, and is positive for a higher binding energy. A small v is a vacancy. This method missed its lab check: r²SCAN's shifts of hosts' atoms were a mean 56% off those measured for the same bonds at surfaces, at interfaces and in films, mostly too large at charged defects and too small at neutral ones, and its shifts of guests were 89% off. That of Si–H in silicon had the wrong sign, and no metal's line was checked. In our tests on a few gas molecules, the frozen core of this PAW file for Si made Si 2p shifts about 10% larger than all-electron ΔSCF's in PySCF with bonds to F or Cl, and about 20% with bonds to O."], "members": [{"member": "Bi_Hf(+1)", "note": "The Si is on or near a site of its own, 3.0 Å from the nearest part of the defect, and has 4 O at 1.61 to 1.64 Å. It was chosen for its initial-state shift.", "r²SCAN": 0.44, "HSE06": 0.47, "PBEsol": 0.41}, {"member": "Bi_Hf(-1)", "note": "The Si is on or near a site of its own, 3.0 Å from the nearest part of the defect, and has 4 O at 1.61 to 1.63 Å. It was chosen for its initial-state shift.", "r²SCAN": -0.49, "HSE06": -0.5, "PBEsol": -0.48}, {"member": "Cu_Hf(-3)", "note": "The Si is on or near a site of its own, 3.0 Å from the nearest part of the defect, and has 4 O at 1.59 to 1.65 Å. It was chosen for its initial-state shift.", "r²SCAN": -1.34, "HSE06": -1.38, "PBEsol": -1.3}, {"member": "Ge_Hf(-2)", "note": "The Si is on or near a site of its own, 3.0 Å from the nearest part of the defect, and has 4 O at 1.60 to 1.64 Å. It was chosen for its initial-state shift.", "r²SCAN": -0.92, "HSE06": -0.94, "PBEsol": -0.89}, {"member": "Ge_Hf(0)", "note": "The Si is on or near a site of its own, 3.3 Å from the nearest part of the defect, and has 4 O at 1.60 to 1.64 Å. It was chosen for its initial-state shift. Another Si's initial-state shift in r²SCAN is the other way, +0.28 eV against this one's -0.49.", "r²SCAN": -0.5, "HSE06": -0.52, "PBEsol": -0.48}, {"member": "La_Hf(-1)", "note": "The Si is on or near a site of its own, 3.1 Å from the nearest part of the defect, and has 4 O at 1.61 to 1.63 Å. It was chosen for its initial-state shift.", "r²SCAN": -0.49, "HSE06": -0.49, "PBEsol": -0.47}, {"member": "Sb_Hf(+1)", "note": "The Si is on or near a site of its own, 3.6 Å from the nearest part of the defect, and has 4 O at 1.62 to 1.66 Å. It was chosen for its initial-state shift.", "r²SCAN": 0.49, "HSE06": 0.5, "PBEsol": 0.46}, {"member": "Sb_Hf(-1)", "note": "The Si is on or near a site of its own, 3.0 Å from the nearest part of the defect, and has 4 O at 1.61 to 1.63 Å. It was chosen for its initial-state shift.", "r²SCAN": -0.5, "HSE06": -0.51, "PBEsol": -0.48}, {"member": "Sc_Hf(-1)", "note": "The Si is on or near a site of its own, 3.0 Å from the nearest part of the defect, and has 4 O at 1.61 to 1.63 Å. It was chosen for its initial-state shift.", "r²SCAN": -0.49, "HSE06": -0.5, "PBEsol": -0.48}, {"member": "Sn_Hf(-2)", "note": "The Si is on or near a site of its own, 3.0 Å from the nearest part of the defect, and has 4 O at 1.60 to 1.64 Å. It was chosen for its initial-state shift.", "r²SCAN": -0.88, "HSE06": -0.9, "PBEsol": -0.85}, {"member": "Sn_Hf(0)", "note": "The Si is on or near a site of its own, 3.6 Å from the nearest part of the defect, and has 4 O at 1.62 to 1.63 Å. It was chosen for its initial-state shift.", "r²SCAN": 0.07, "HSE06": 0.07, "PBEsol": 0.06}, {"member": "Ti_Hf(0)", "note": "The Si is on or near a site of its own, 3.6 Å from the nearest part of the defect, and has 4 O at 1.63 to 1.64 Å. It was chosen for its initial-state shift.", "r²SCAN": 0.01, "HSE06": 0.02, "PBEsol": 0.0}, {"member": "V_Hf(+1)", "note": "The Si is on or near a site of its own, 3.5 Å from the nearest part of the defect, and has 4 O at 1.62 to 1.66 Å. It was chosen for its initial-state shift.", "r²SCAN": 0.39, "HSE06": 0.41, "PBEsol": 0.37}, {"member": "Y_Hf(-1)", "note": "The Si is on or near a site of its own, 3.0 Å from the nearest part of the defect, and has 4 O at 1.61 to 1.63 Å. It was chosen for its initial-state shift.", "r²SCAN": -0.47, "HSE06": -0.48, "PBEsol": -0.45}, {"member": "Zn_Hf(-2)", "note": "The Si is on or near a site of its own, 3.0 Å from the nearest part of the defect, and has 4 O at 1.60 to 1.64 Å. It was chosen for its initial-state shift.", "r²SCAN": -0.98, "HSE06": -1.0, "PBEsol": -0.95}], "agreement": {"margin": 0.1, "all methods": {"on_each_member's_sign": {"agree": 13, "disagree": 0, "too_close_to_tell": 2}, "on_each_pair's_order": {"agree": 83, "disagree": 0, "too_close_to_tell": 22}}, "HSE06 against r²SCAN": {"on_each_member's_sign": {"agree": 13, "disagree": 0, "too_close_to_tell": 2}, "on_each_pair's_order": {"agree": 83, "disagree": 0, "too_close_to_tell": 22}, "mean_difference": -0.006, "mean_absolute_difference_as_percent_of_the_mean_size": 2.7, "mean_absolute_difference_in_changes_between_members_as_percent_of_their_mean_size": 3.2}, "PBEsol against r²SCAN": {"on_each_member's_sign": {"agree": 13, "disagree": 0, "too_close_to_tell": 2}, "on_each_pair's_order": {"agree": 83, "disagree": 0, "too_close_to_tell": 22}, "mean_difference": 0.00867, "mean_absolute_difference_as_percent_of_the_mean_size": 3.9, "mean_absolute_difference_in_changes_between_members_as_percent_of_their_mean_size": 4.1}}}, {"quantity": "the Hf 4f shift of the defect's own Hf, or else of the one whose bonds it changes most, or if our count of bonds finds none, of the one within 5.5 Å that has the largest initial-state shift, against its own site in the perfect crystal (or, if it's on none, the mean of the sites), in eV", "methods_and_checks": ["Each is a ΔSCF shift in VASP, with a whole core hole, on r²SCAN's structure in a cell of 180 sites, and is positive for a higher binding energy. A small v is a vacancy. This method missed its lab check: r²SCAN's shifts of hosts' atoms were a mean 56% off those measured for the same bonds at surfaces, at interfaces and in films, mostly too large at charged defects and too small at neutral ones, and its shifts of guests were 89% off. That of Si–H in silicon had the wrong sign, and no metal's line was checked. In our tests on a few gas molecules, this PAW file for Hf, with its frozen core, made Hf 4f shifts from the HfO₂ molecule's line about 0.3 eV (19%) larger than all-electron ΔSCF's in PySCF."], "members": [{"member": "Bi_Hf(-1)", "note": "The Hf is on or near a site of its own, 3.6 Å from the nearest part of the defect, and has 8 O at 2.09 to 2.36 Å. It was chosen for its initial-state shift.", "r²SCAN": -0.36, "HSE06": -0.36, "PBEsol": -0.35}, {"member": "La_Hf(-1)", "note": "The Hf is on or near a site of its own, 3.6 Å from the nearest part of the defect, and has 8 O at 2.10 to 2.38 Å. It was chosen for its initial-state shift.", "r²SCAN": -0.31, "HSE06": -0.31, "PBEsol": -0.3}, {"member": "Sb_Hf(+1)", "note": "The Hf is on or near a site of its own, 3.6 Å from the nearest part of the defect, and has 8 O at 2.10 to 2.31 Å. It was chosen for its initial-state shift.", "r²SCAN": 0.27, "HSE06": 0.28, "PBEsol": 0.26}, {"member": "Sc_Hf(-1)", "note": "The Hf is on or near a site of its own, 3.6 Å from the nearest part of the defect, and has 8 O at 2.07 to 2.29 Å. It was chosen for its initial-state shift.", "r²SCAN": -0.36, "HSE06": -0.37, "PBEsol": -0.36}, {"member": "V_Hf(+1)", "note": "The Hf is on or near a site of its own, 3.6 Å from the nearest part of the defect, and has 8 O at 2.11 to 2.37 Å. It was chosen for its initial-state shift.", "r²SCAN": 0.24, "HSE06": 0.26, "PBEsol": 0.23}, {"member": "Y_Hf(-1)", "note": "The Hf is on or near a site of its own, 3.6 Å from the nearest part of the defect, and has 8 O at 2.09 to 2.33 Å. It was chosen for its initial-state shift.", "r²SCAN": -0.33, "HSE06": -0.34, "PBEsol": -0.32}, {"member": "Zn_Hf(-2)", "note": "The Hf is on or near a site of its own, 3.5 Å from the nearest part of the defect, and has 8 O at 2.02 to 2.31 Å. It was chosen for its initial-state shift.", "r²SCAN": -0.76, "HSE06": -0.77, "PBEsol": -0.74}], "agreement": {"margin": 0.1, "all methods": {"on_each_member's_sign": {"agree": 7, "disagree": 0}, "on_each_pair's_order": {"agree": 14, "disagree": 0, "too_close_to_tell": 7}}, "HSE06 against r²SCAN": {"on_each_member's_sign": {"agree": 7, "disagree": 0}, "on_each_pair's_order": {"agree": 14, "disagree": 0, "too_close_to_tell": 7}, "mean_difference": 0.0, "mean_absolute_difference_as_percent_of_the_mean_size": 2.3, "mean_absolute_difference_in_changes_between_members_as_percent_of_their_mean_size": 3.2}, "PBEsol against r²SCAN": {"on_each_member's_sign": {"agree": 7, "disagree": 0}, "on_each_pair's_order": {"agree": 14, "disagree": 0, "too_close_to_tell": 7}, "mean_difference": 0.00429, "mean_absolute_difference_as_percent_of_the_mean_size": 2.7, "mean_absolute_difference_in_changes_between_members_as_percent_of_their_mean_size": 3.2}}}]}